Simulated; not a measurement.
{"material": "P6₃/mmc Pr(0001) on P6₃mc AlN(10-10)", "family": "metals on semiconductors and insulators", "design": {"substrate": "AlN", "film": "Pr", "fit": 1}, "method": "One abrupt interface between two stoichiometric slabs in vacuum, at 0 K, with the film strained to the substrate. Indices are on the axes of each space group's standard setting. Each crystal was relaxed beforehand in r²SCAN+rVV10 in VASP. The learned potential PET-MAD ranked its faces and endings, and with D3 chose the arrangement, and but for magnetic metals and some other magnets set the film's thinning and inner displacements and each slab's far face, which DFT holds as they are. r²SCAN+rVV10 in our DFT code (PAW, 480 eV, dipole correction) relaxed up to 6 Å on each side of the interface, and the same atoms of each slab alone, for up to three pairs of endings. The values are those of the pair with the highest work of separation less the cost of its two cuts, which is the potential's less what the bare slabs gain in DFT. Band edges are those of the unstrained bulk crystals in HSE06, plus any spin–orbit shift from r²SCAN in VASP, lined up by the atoms' potentials in each slab's middle, and followed to the interface along any field there.", "check_against_measurements": {"summary": "The barriers were compared with published measurements on 249 pairs, whatever face was measured and with a pair's two barriers related by its measured gap, and were 0.45 eV off for electrons and 0.53 for holes (root mean square), with the largest misses on wide gaps. Their differences between two substrates under one metal beat predicting none, though for electrons only narrowly without the gaps of over 5 eV, but those between two metals on one substrate didn't: they were 0.44 eV off against 0.38, though 70% of those measured at 0.2 eV or more had the right sign. The works were compared with those of 62 pairs, mostly from liquid drops on ceramics or glass and then raised by 28% (the median by which the solid metals' calculated surface energies exceed their liquids' measured surface tensions), and were 0.76 J/m² too high on average, most of all on nitrides, SiC and diamond, and their differences were worse than predicting none (1.04 against 0.54 J/m²). The dipole is unchecked. Where two metals' barriers were calculated to differ by 0.65 eV or more, the measured difference was typically a third of that, so a ranking of metals is the calculation's, and may not hold in real contacts. The 25 electron barriers that were calculated at 0.6 eV or less, with 1.5 eV or more for holes, were 0.5 eV too low on average. About a fifth of the library was added after this comparison: most of its magnets, ordered alloys and semimetals, every crystal of over 24 atoms, and those with Pr, Nd or a noble gas. Eleven electron barriers with those metals, seven of them Cr's, were then 0.77 eV off, or 0.43 without Cr on BN, which was 2.2 eV too low. Three more were stopped unfinished.", "properties": {"electron barrier": {"bar": "missed, with an error in a change of substrate of 0.63 eV, against a bar of 0.40 and 1.31 for predicting no change", "least_change_taken_as_resolved": "0.65 eV"}, "hole barrier": {"bar": "missed, with an error in a change of substrate of 0.80 eV, against a bar of 0.40 and 1.71 for predicting no change", "least_change_taken_as_resolved": "0.8 eV"}}, "failed": {"a barrier's change between two metals on one substrate": "an error of 0.44 eV, against a bar of 0.40 and 0.38 for predicting no change", "work of separation": "an error in a change of 1.04 J/m², against a bar of 0.45 and 0.54 for predicting no change"}}, "known_limit": "Against measurements of liquid metals on crystals with a gap, this method's works of separation did worse than predicting no change. They are those of ideal, clean faces, and can be many times the measured ones, above all on diamond, SiC and nitrides.", "warnings": ["The 4f electrons of Pr are held in the core, as for a trivalent atom, by pslibrary's PAW files with an added f projector that was set by agreement with VASP.", "Nothing tests how far the two crystals would react in time, or whether this interface could be grown. Other faces, endings or oxygen contents can give very different values."], "substrate": {"formula": "AlN", "space_group": "P6_3mc", "lattice_lengths_A": [3.102, 3.102, 4.972], "face": "(10-10)", "cells_in_the_ending": 1, "outer_planes_before_relaxing": "AlN, AlN at 0.9 Å, AlN at 2.7 Å", "on_the_relaxed_bare_face": "each element's outermost atom lies at a depth of 0.0 Å for N and 0.2 Å for Al", "hse06_gap_eV": 5.64, "r2scan_rvv10_gap_without_spin_orbit_coupling_eV": 4.88, "spin_orbit_coupling_included": false, "bare_ionisation_energy_eV": 6.85, "bare_electron_affinity_eV": 1.21}, "film": {"formula": "Pr", "space_group": "P6_3/mmc", "lattice_lengths_A": [3.727, 3.727, 11.948], "face": "(0001)", "cells_in_the_ending": 1, "outer_planes_before_relaxing": "Pr, Pr at 3.0 Å", "note": "The lattice lengths are the unstrained crystal's, and the bare levels the strained film's.", "bare_work_function_eV": 3.41}, "fit": "8 cells of Pr(0001) on 6 of AlN(10-10), with [1-100] along [1-210], in 92.5 Å² and 200 atoms; the film is strained by +0.1% and −3.9% in the plane and +2.5% along its normal", "values": {"electron_barrier_eV": 2.44, "hole_barrier_eV": 3.2, "work_of_separation_J_per_m2": 2.38, "shortest_distance_across_A": 2.56, "interface_dipole_eV": -0.24}, "standard_errors": {}, "definitions": {"electron_barrier_eV": "The substrate's conduction edge less the Fermi level.", "hole_barrier_eV": "The Fermi level less the substrate's valence edge.", "work_of_separation_J_per_m2": "The energy to part the interface into two relaxed slabs, with the film still strained.", "shortest_distance_across_A": "The shortest distance between an atom of the substrate and one of the film.", "interface_dipole_eV": "How far joining raises the film's levels against the substrate's, from where a common vacuum level puts them."}, "search": ["the learned potential PET-MAD, with D3's dispersion, relaxed 32 placings, and has a work of separation of 2.40 J/m² for this one", "AlN ends, before relaxing and in one cell of its face, in AlN, AlN at 0.9 Å, AlN at 2.7 Å", "Pr ends, before relaxing and in one cell of its face, in Pr, Pr at 3.0 Å", "the potential has no spin, and was given La in place of Pr"], "other_endings": [], "bonding": "shortest distance across 2.56 Å (Pr–N, the film's atom first); contacts within 1.17 times their covalent radii and 0.7 Å of both atoms' shortest: Pr–N 13.0 per nm² at 2.56–3.10 Å, Pr–Al 20.5 per nm² at 2.94–3.41 Å", "structure": {"cell_A": [[6.203, 0.0, 0.0], [0.0, 14.915, 0.0], [0.0, 0.0, 43.2]], "symbols": "Al N Al N Al N Al N Al N Al N Al N Al N Al N Al N Al N Al N Al N Al N Al N Al N Al N Al N Al N Al N Al N Al N Al N Al N Al N Al N Al N Al N Al N Al N Al N Al N Al N Al N Al N Al N Al N Al N Al N Al N Al N Al N Al N Al N Al N Al N Al N Al N Al N Al N Al N Al N Al N Al N Al N Al N Al N Al N Al N Al N Al N Al N Al N Al N Al N Al N Al N Al N Al N Al N Al N Al N Al N Al N Al N Al N Al N Al N Al N Al N Al N Al N Al N Al N Pr Pr Pr Pr Pr Pr Pr Pr Pr Pr Pr Pr Pr Pr Pr Pr Pr Pr Pr Pr Pr Pr Pr Pr Pr Pr Pr Pr Pr Pr Pr Pr", "substrate_atoms": 168, "positions_from_the_learned_potential_A": [[3.1, 4.84, 7.66], [3.1, 3.09, 7.46], [1.55, 2.5, 8.23], [1.55, 0.6, 8.29], [1.55, 4.95, 10.14], [1.55, 3.06, 10.1], [6.2, 2.49, 10.99], [6.2, 0.59, 10.99], [3.1, 4.96, 12.78], [3.1, 3.07, 12.78], [1.55, 2.48, 13.68], [1.55, 0.58, 13.68], [1.55, 4.96, 15.47], [1.55, 3.07, 15.47], [0.0, 2.48, 16.37], [0.0, 0.58, 16.37], [3.1, 4.96, 18.16], [3.1, 3.07, 18.16], [1.55, 2.48, 19.05], [1.55, 0.58, 19.05], [1.56, 4.96, 20.83], [1.55, 3.07, 20.86], [6.2, 2.48, 21.75], [0.0, 0.59, 21.73], [3.1, 4.92, 23.52], [3.1, 3.02, 23.53], [1.59, 2.41, 24.47], [1.55, 0.52, 24.44], [3.1, 9.81, 7.66], [3.1, 8.06, 7.46], [1.55, 7.48, 8.23], [1.55, 5.58, 8.29], [1.55, 9.92, 10.14], [1.55, 8.04, 10.1], [6.2, 7.46, 10.99], [6.2, 5.56, 10.99], [3.1, 9.94, 12.78], [3.1, 8.04, 12.78], [1.55, 7.45, 13.68], [1.55, 5.55, 13.68], [1.55, 9.94, 15.47], [1.55, 8.04, 15.47], [0.0, 7.45, 16.37], [0.0, 5.55, 16.37], [3.1, 9.94, 18.16], [3.1, 8.04, 18.16], [1.55, 7.45, 19.05], [1.55, 5.55, 19.05], [1.54, 9.93, 20.83], [1.56, 8.03, 20.86], [0.0, 7.45, 21.73], [6.2, 5.55, 21.72], [3.11, 9.95, 23.44], [3.1, 8.06, 23.57], [1.53, 7.41, 24.45], [1.55, 5.52, 24.44], [3.1, 14.78, 7.66], [3.1, 13.03, 7.46], [1.55, 12.45, 8.23], [1.55, 10.55, 8.29], [1.55, 14.89, 10.14], [1.55, 13.01, 10.1], [6.2, 12.43, 10.99], [6.2, 10.53, 10.99], [3.1, 14.91, 12.78], [3.1, 13.01, 12.78], [1.55, 12.42, 13.68], [1.55, 10.52, 13.68], [1.55, 14.91, 15.47], [1.55, 13.01, 15.47], [0.0, 12.42, 16.37], [0.0, 10.52, 16.37], [3.1, 14.91, 18.16], [3.1, 13.01, 18.16], [1.55, 12.42, 19.05], [1.55, 10.52, 19.05], [1.55, 14.91, 20.82], [1.55, 13.01, 20.85], [0.0, 12.38, 21.7], [0.0, 10.5, 21.76], [3.1, 0.02, 23.46], [3.11, 13.04, 23.54], [1.55, 12.39, 24.36], [1.57, 10.52, 24.44], [6.2, 4.84, 7.66], [6.2, 3.09, 7.46], [4.65, 2.5, 8.23], [4.65, 0.6, 8.29], [4.65, 4.95, 10.14], [4.65, 3.06, 10.1], [3.1, 2.49, 10.99], [3.1, 0.59, 10.99], [6.2, 4.96, 12.78], [6.2, 3.07, 12.78], [4.65, 2.48, 13.68], [4.65, 0.58, 13.68], [4.65, 4.96, 15.47], [4.65, 3.07, 15.47], [3.1, 2.48, 16.37], [3.1, 0.58, 16.37], [6.2, 4.96, 18.16], [6.2, 3.07, 18.16], [4.65, 2.48, 19.05], [4.65, 0.58, 19.05], [4.65, 4.96, 20.83], [4.66, 3.07, 20.86], [3.1, 2.47, 21.72], [3.1, 0.58, 21.71], [0.0, 4.98, 23.48], [0.0, 3.07, 23.61], [4.61, 2.41, 24.47], [4.66, 0.52, 24.43], [6.2, 9.81, 7.66], [6.2, 8.06, 7.46], [4.65, 7.48, 8.23], [4.65, 5.58, 8.29], [4.65, 9.92, 10.14], [4.65, 8.04, 10.1], [3.1, 7.46, 10.99], [3.1, 5.56, 10.99], [6.2, 9.94, 12.78], [6.2, 8.04, 12.78], [4.65, 7.45, 13.68], [4.65, 5.55, 13.68], [4.65, 9.94, 15.47], [4.65, 8.04, 15.47], [3.1, 7.45, 16.37], [3.1, 5.55, 16.37], [6.2, 9.94, 18.16], [6.2, 8.04, 18.16], [4.65, 7.45, 19.05], [4.65, 5.55, 19.05], [4.66, 9.93, 20.82], [4.65, 8.03, 20.86], [3.1, 7.43, 21.74], [3.1, 5.54, 21.75], [6.2, 9.91, 23.57], [0.0, 8.02, 23.55], [4.68, 7.41, 24.45], [4.65, 5.52, 24.44], [6.2, 14.78, 7.66], [6.2, 13.03, 7.46], [4.65, 12.45, 8.23], [4.65, 10.55, 8.29], [4.65, 14.89, 10.14], [4.65, 13.01, 10.1], [3.1, 12.43, 10.99], [3.1, 10.53, 10.99], [6.2, 14.91, 12.78], [6.2, 13.01, 12.78], [4.65, 12.42, 13.68], [4.65, 10.52, 13.68], [4.65, 14.91, 15.47], [4.65, 13.01, 15.47], [3.1, 12.42, 16.37], [3.1, 10.52, 16.37], [6.2, 14.91, 18.16], [6.2, 13.01, 18.16], [4.65, 12.42, 19.05], [4.65, 10.52, 19.05], [4.66, 14.91, 20.82], [4.66, 13.01, 20.85], [3.11, 12.43, 21.7], [3.1, 10.54, 21.7], [0.01, 14.88, 23.48], [0.01, 12.99, 23.49], [4.67, 12.39, 24.37], [4.63, 10.51, 24.44], [2.69, 8.29, 35.74], [0.71, 8.3, 32.93], [1.18, 10.27, 29.96], [0.01, 7.92, 27.62], [2.69, 12.02, 35.74], [0.71, 12.03, 32.93], [1.16, 14.06, 29.75], [0.01, 11.45, 26.94], [5.79, 10.16, 35.74], [3.81, 10.17, 32.93], [3.84, 12.11, 29.56], [3.08, 9.79, 26.38], [2.69, 0.84, 35.74], [0.71, 0.85, 32.93], [0.87, 2.76, 29.8], [6.13, 0.41, 26.57], [5.79, 13.89, 35.74], [3.81, 13.9, 32.93], [4.25, 0.72, 29.95], [3.1, 14.19, 26.41], [2.69, 4.57, 35.74], [0.71, 4.58, 32.93], [1.21, 6.21, 29.86], [6.2, 4.46, 26.4], [5.79, 2.7, 35.74], [3.81, 2.71, 32.93], [4.41, 4.85, 29.95], [3.06, 2.56, 27.71], [5.79, 6.43, 35.74], [3.81, 6.44, 32.93], [4.09, 8.46, 29.76], [3.09, 5.76, 26.64]], "relaxed_positions_A": [[3.1, 4.84, 7.66], [3.1, 3.09, 7.46], [1.55, 2.5, 8.23], [1.55, 0.6, 8.29], [1.55, 4.95, 10.14], [1.55, 3.06, 10.1], [6.2, 2.49, 10.99], [6.2, 0.59, 10.99], [3.1, 4.96, 12.78], [3.1, 3.07, 12.78], [1.55, 2.48, 13.68], [1.55, 0.58, 13.68], [1.55, 4.96, 15.47], [1.55, 3.07, 15.47], [0.0, 2.48, 16.37], [0.0, 0.58, 16.37], [3.1, 4.96, 18.16], [3.1, 3.07, 18.16], [1.55, 2.48, 19.05], [1.55, 0.58, 19.05], [1.55, 4.96, 20.85], [1.54, 3.07, 20.85], [6.2, 2.49, 21.78], [-0.0, 0.59, 21.76], [3.1, 4.94, 23.58], [3.1, 3.04, 23.53], [1.58, 2.43, 24.48], [1.54, 0.53, 24.46], [3.1, 9.81, 7.66], [3.1, 8.06, 7.46], [1.55, 7.48, 8.23], [1.55, 5.58, 8.29], [1.55, 9.92, 10.14], [1.55, 8.04, 10.1], [6.2, 7.46, 10.99], [6.2, 5.56, 10.99], [3.1, 9.94, 12.78], [3.1, 8.04, 12.78], [1.55, 7.45, 13.68], [1.55, 5.55, 13.68], [1.55, 9.94, 15.47], [1.55, 8.04, 15.47], [0.0, 7.45, 16.37], [0.0, 5.55, 16.37], [3.1, 9.94, 18.16], [3.1, 8.04, 18.16], [1.55, 7.45, 19.05], [1.55, 5.55, 19.05], [1.54, 9.93, 20.84], [1.56, 8.04, 20.84], [-0.0, 7.46, 21.73], [6.2, 5.56, 21.73], [3.1, 9.95, 23.44], [3.1, 8.06, 23.51], [1.54, 7.47, 24.43], [1.55, 5.57, 24.48], [3.1, 14.78, 7.66], [3.1, 13.03, 7.46], [1.55, 12.45, 8.23], [1.55, 10.55, 8.29], [1.55, 14.89, 10.14], [1.55, 13.01, 10.1], [6.2, 12.43, 10.99], [6.2, 10.53, 10.99], [3.1, 14.91, 12.78], [3.1, 13.01, 12.78], [1.55, 12.42, 13.68], [1.55, 10.52, 13.68], [1.55, 14.91, 15.47], [1.55, 13.01, 15.47], [0.0, 12.42, 16.37], [0.0, 10.52, 16.37], [3.1, 14.91, 18.16], [3.1, 13.01, 18.16], [1.55, 12.42, 19.05], [1.55, 10.52, 19.05], [1.54, 14.91, 20.85], [1.55, 13.02, 20.84], [0.0, 12.39, 21.72], [0.0, 10.5, 21.75], [3.1, 0.03, 23.51], [3.11, 13.04, 23.58], [1.53, 12.36, 24.43], [1.59, 10.49, 24.42], [6.2, 4.84, 7.66], [6.2, 3.09, 7.46], [4.65, 2.5, 8.23], [4.65, 0.6, 8.29], [4.65, 4.95, 10.14], [4.65, 3.06, 10.1], [3.1, 2.49, 10.99], [3.1, 0.59, 10.99], [6.2, 4.96, 12.78], [6.2, 3.07, 12.78], [4.65, 2.48, 13.68], [4.65, 0.58, 13.68], [4.65, 4.96, 15.47], [4.65, 3.07, 15.47], [3.1, 2.48, 16.37], [3.1, 0.58, 16.37], [6.2, 4.96, 18.16], [6.2, 3.07, 18.16], [4.65, 2.48, 19.05], [4.65, 0.58, 19.05], [4.65, 4.96, 20.85], [4.66, 3.07, 20.85], [3.1, 2.48, 21.73], [3.1, 0.58, 21.72], [-0.0, 5.03, 23.52], [-0.0, 3.11, 23.6], [4.62, 2.44, 24.48], [4.66, 0.54, 24.46], [6.2, 9.81, 7.66], [6.2, 8.06, 7.46], [4.65, 7.48, 8.23], [4.65, 5.58, 8.29], [4.65, 9.92, 10.14], [4.65, 8.04, 10.1], [3.1, 7.46, 10.99], [3.1, 5.56, 10.99], [6.2, 9.94, 12.78], [6.2, 8.04, 12.78], [4.65, 7.45, 13.68], [4.65, 5.55, 13.68], [4.65, 9.94, 15.47], [4.65, 8.04, 15.47], [3.1, 7.45, 16.37], [3.1, 5.55, 16.37], [6.2, 9.94, 18.16], [6.2, 8.04, 18.16], [4.65, 7.45, 19.05], [4.65, 5.55, 19.05], [4.66, 9.93, 20.84], [4.65, 8.04, 20.84], [3.1, 7.43, 21.74], [3.1, 5.54, 21.76], [6.2, 9.93, 23.6], [-0.0, 8.03, 23.52], [4.66, 7.47, 24.44], [4.64, 5.56, 24.48], [6.2, 14.78, 7.66], [6.2, 13.03, 7.46], [4.65, 12.45, 8.23], [4.65, 10.55, 8.29], [4.65, 14.89, 10.14], [4.65, 13.01, 10.1], [3.1, 12.43, 10.99], [3.1, 10.53, 10.99], [6.2, 14.91, 12.78], [6.2, 13.01, 12.78], [4.65, 12.42, 13.68], [4.65, 10.52, 13.68], [4.65, 14.91, 15.47], [4.65, 13.01, 15.47], [3.1, 12.42, 16.37], [3.1, 10.52, 16.37], [6.2, 14.91, 18.16], [6.2, 13.01, 18.16], [4.65, 12.42, 19.05], [4.65, 10.52, 19.05], [4.66, 14.91, 20.84], [4.65, 13.02, 20.84], [3.1, 12.45, 21.75], [3.1, 10.55, 21.69], [-0.0, 14.85, 23.53], [0.0, 12.97, 23.49], [4.68, 12.36, 24.43], [4.62, 10.49, 24.42], [2.0, 8.17, 35.8], [0.02, 8.18, 32.99], [1.19, 10.06, 29.98], [-0.01, 8.09, 27.34], [2.0, 11.9, 35.8], [0.02, 11.91, 32.99], [1.11, 13.86, 29.97], [0.05, 11.89, 27.23], [5.1, 10.03, 35.8], [3.12, 10.04, 32.99], [4.07, 11.89, 29.85], [3.09, 9.79, 26.38], [2.0, 0.71, 35.8], [0.02, 0.72, 32.99], [1.0, 2.57, 29.99], [6.21, 0.62, 26.57], [5.1, 13.76, 35.8], [3.12, 13.77, 32.99], [4.25, 0.62, 29.99], [3.11, 14.11, 26.44], [2.0, 4.44, 35.8], [0.02, 4.45, 32.99], [1.17, 6.21, 29.93], [6.22, 4.39, 26.43], [5.1, 2.58, 35.8], [3.12, 2.59, 32.99], [4.32, 4.56, 30.02], [3.1, 2.67, 27.51], [5.1, 6.3, 35.8], [3.12, 6.31, 32.99], [4.16, 8.2, 29.96], [3.11, 6.0, 26.63]], "largest_force_eV_per_A": 0.085}, "run_times": ["structure search with the learned potential PET-MAD and D3 (200 atoms): 450 s on 16 vCPUs (AMD EPYC).", "r²SCAN+rVV10 potentials and edges of a bulk crystal in our DFT code (4 atoms): 4 s on 16 vCPUs (AMD EPYC).", "HSE06 band edges of a bulk crystal in our DFT code (4 atoms): 8 s on 16 vCPUs (Intel Xeon).", "r²SCAN+rVV10 relaxation of a slab in our DFT code, 3 runs (168 to 200 atoms): 91 to 2,488 s each on 16 vCPUs (AMD EPYC, Intel Xeon).", "r²SCAN+rVV10 single point of a slab in our DFT code, 2 runs (168 to 200 atoms): 71 to 459 s each on 16 vCPUs (AMD EPYC, Intel Xeon).", "r²SCAN+rVV10 relaxation of a slab in our DFT code (32 atoms): 589 s on 16 vCPUs (AMD EPYC).", "r²SCAN+rVV10 single point of a slab in our DFT code (32 atoms): 82 s on 16 vCPUs (AMD EPYC)."]}